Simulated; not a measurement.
{"material": "R-3m RbNdS₂(0001) on R3m MoS₂(0001)", "family": "junctions of semiconductors and insulators", "design": {"substrate": "MoS2 R3m", "film": "RbNdS2", "fit": 1}, "method": "One abrupt interface between two stoichiometric slabs in vacuum, at 0 K, with the film strained to the substrate. Indices are on the axes of each space group's standard setting. Each crystal was relaxed beforehand in r²SCAN+rVV10 in VASP. The learned potential PET-MAD ranked its faces and endings, and with D3 chose the arrangement, and but for magnetic metals and some other magnets set the film's thinning and inner displacements and each slab's far face, which DFT holds as they are. r²SCAN+rVV10 in our DFT code (PAW, 480 eV, dipole correction) relaxed up to 6 Å on each side of the interface, and the same atoms of each slab alone, for up to three pairs of endings. The values are those of the pair with the highest work of separation less the cost of its two cuts, which is the potential's less what the bare slabs gain in DFT. Band edges are those of the unstrained bulk crystals in HSE06, plus any spin–orbit shift from r²SCAN in VASP, lined up by the atoms' potentials in each slab's middle, and followed to the interface along any field there.", "check_against_measurements": {"summary": "The valence offsets were compared with published measurements on 103 pairs, whatever face was measured, and the conduction offsets on 40, many of them derived from measured gaps. They were 0.91 and 0.93 eV off (root mean square). Half of the valence offsets were within 0.38 eV, but 19 missed by over 1 eV, and the worst by 3.9 eV. Sorted afterwards, those with a face that is said to be made neutral by a partly filled plane, or with a warning of a field, did no better than predicting no change, and those with a gap of over 6 eV were about 1.2 eV off. The work and the dipole are unchecked. About a fifth of the library was added after this comparison: most of its magnets, ordered alloys and semimetals, every crystal of over 24 atoms, and those with Pr, Nd or a noble gas.", "properties": {"valence offset": {"bar": "missed, with a mean error in a change of 0.92 eV, against a bar of 0.35 and 1.76 for predicting no change", "least_change_taken_as_resolved": "0.95 eV"}, "conduction offset": {"bar": "missed, with a mean error in a change of 0.70 eV, against a bar of 0.35 and 1.42 for predicting no change", "least_change_taken_as_resolved": "0.95 eV"}}}, "known_limit": "Our DFT code often warns that a k-mesh, which is shifted off Γ, lacks the crystal's symmetry. For 107 bulk crystals with that warning, the HSE06 gaps were within 0.1 eV of VASP's. Its effect on the slabs is untested.", "warnings": ["The 4f electrons of Nd are held in the core, as for a trivalent atom, by pslibrary's PAW files with an added f projector that was set by agreement with VASP.", "In real RbNdS₂, 4f levels can lie inside this gap, which may then be narrower, and neither code has them.", "Nothing tests how far the two crystals would react in time, or whether this interface could be grown. Other faces, endings or oxygen contents can give very different values."], "caution": "Some of these results are doubtful; see the notes after them.", "substrate": {"formula": "MoS2", "space_group": "R3m", "lattice_lengths_A": [3.178, 3.178, 18.608], "face": "(0001)", "cells_in_the_ending": 1, "outer_planes_before_relaxing": "S, Mo at 1.6 Å", "on_the_relaxed_bare_face": "each element's outermost atom lies at a depth of 0.0 Å for S and 1.6 Å for Mo", "hse06_gap_eV": 1.41, "r2scan_rvv10_gap_without_spin_orbit_coupling_eV": 1.02, "spin_orbit_coupling_included": true, "bare_ionisation_energy_eV": 5.74, "bare_electron_affinity_eV": 4.33}, "film": {"formula": "RbNdS2", "space_group": "R-3m", "lattice_lengths_A": [4.196, 4.196, 22.913], "face": "(0001)", "cells_in_the_ending": 2, "outer_planes_before_relaxing": "Rb, S₂ at 2.3 Å", "on_the_relaxed_bare_face": "each element's outermost atom lies at a depth of 0.0 Å for Rb, 1.9 Å for S and 3.4 Å for Nd", "note": "The lattice lengths are the unstrained crystal's, and the bare levels the strained film's.", "hse06_gap_eV": 3.08, "r2scan_rvv10_gap_without_spin_orbit_coupling_eV": 2.53, "spin_orbit_coupling_included": true, "bare_ionisation_energy_eV": 2.48, "bare_electron_affinity_eV": -0.6}, "fit": "4 cells of RbNdS₂(0001) on 7 of MoS₂(0001), with [2-1-10] along [41-50], in 61.2 Å² and 132 atoms; the film is strained by +0.2% and +0.2% in the plane and −0.1% along its normal", "values": {"valence_offset_eV": 0.83, "conduction_offset_eV": 2.5, "work_of_separation_J_per_m2": 0.26, "shortest_distance_across_A": 3.48, "interface_dipole_eV": -2.43, "alignment": "staggered (type II), with the lower conduction edge in MoS₂ and the higher valence edge in RbNdS₂"}, "standard_errors": {}, "definitions": {"valence_offset_eV": "The film's valence edge less the substrate's.", "conduction_offset_eV": "The film's conduction edge less the substrate's.", "work_of_separation_J_per_m2": "The energy to part the interface into two relaxed slabs, with the film still strained.", "shortest_distance_across_A": "The shortest distance between an atom of the substrate and one of the film.", "interface_dipole_eV": "How far joining raises the film's levels against the substrate's, from where a common vacuum level puts them."}, "search": ["the learned potential PET-MAD, with D3's dispersion, relaxed 32 placings, and has a work of separation of 0.51 J/m² for this one", "MoS₂ ends, before relaxing and in one cell of its face, in S, Mo at 1.6 Å", "RbNdS₂(0001) is made neutral by a partly filled outer plane, and ends, before relaxing and in 2 cells of its face, in Rb, S₂ at 2.3 Å", "the potential has no spin, and was given La in place of Nd"], "other_endings": [], "bonding": "shortest distance across 3.48 Å (Rb–S, the film's atom first); contacts within 1.17 times their covalent radii and 0.7 Å of both atoms' shortest: Rb–S 6.5 per nm² at 3.48–3.51 Å", "structure": {"cell_A": [[-1.589, 8.256, 0.0], [-6.355, -5.504, 0.0], [0.0, 0.0, 60.48]], "symbols": "S Mo S S Mo S S Mo S S Mo S S Mo S S Mo S S Mo S S Mo S S Mo S S Mo S S Mo S S Mo S S Mo S S Mo S S Mo S S Mo S S Mo S S Mo S S Mo S S Mo S S Mo S S Mo S S Mo S S Mo S S Mo S S Mo S S Mo S S Mo S Rb S S Nd Nd S S Rb Rb S S Nd Nd S S Rb Rb S S Nd Nd S S Rb Rb S S Nd Nd S S Rb Rb S S Nd Nd S S Rb Rb S S Nd Nd S S Rb", "substrate_atoms": 84, "positions_from_the_learned_potential_A": [[-3.18, -1.83, 6.67], [-3.18, 0.01, 8.22], [-3.18, -1.82, 9.78], [-4.77, -2.75, 12.81], [-4.77, -0.92, 14.36], [-4.77, -2.75, 15.92], [-4.77, -0.92, 19.01], [-3.18, -1.83, 20.57], [-4.77, -0.92, 22.12], [-3.18, -1.84, 25.15], [-3.18, -0.01, 26.71], [-3.17, -1.84, 28.26], [-4.77, 0.93, 6.67], [-4.77, 2.76, 8.22], [-4.77, 0.93, 9.78], [-6.36, 0.0, 12.81], [-6.36, 1.83, 14.36], [-6.36, 0.0, 15.92], [-6.36, 1.83, 19.01], [-4.77, 0.92, 20.57], [-6.36, 1.83, 22.12], [-4.76, 0.91, 25.15], [-4.77, 2.75, 26.71], [-4.76, 0.91, 28.26], [-1.59, 0.93, 6.67], [-1.59, 2.76, 8.22], [-1.59, 0.93, 9.78], [-3.18, 0.0, 12.81], [-3.18, 1.83, 14.36], [-3.18, 0.0, 15.92], [-3.18, 1.83, 19.01], [-1.59, 0.92, 20.57], [-3.18, 1.83, 22.12], [-1.59, 0.91, 25.15], [-1.58, 2.75, 26.7], [-1.59, 0.9, 28.25], [-3.18, 3.68, 6.67], [-3.18, 5.51, 8.22], [-3.18, 3.68, 9.78], [-4.77, 2.75, 12.81], [-4.77, 4.59, 14.36], [-4.77, 2.75, 15.92], [-4.77, 4.59, 19.01], [-3.18, 3.67, 20.57], [-4.77, 4.59, 22.12], [-3.18, 3.67, 25.15], [-3.17, 5.5, 26.71], [-3.17, 3.67, 28.25], [-6.36, 3.68, 6.67], [-4.77, -2.74, 8.22], [-6.36, 3.68, 9.78], [-0.0, 0.0, 12.81], [-6.36, -3.67, 14.36], [-7.94, 2.75, 15.92], [-6.36, -3.67, 19.01], [-6.36, 3.67, 20.57], [-6.36, -3.67, 22.12], [-6.36, 3.67, 25.15], [-4.76, -2.75, 26.71], [-6.37, 3.67, 28.25], [-6.36, -1.83, 6.67], [-6.36, 0.01, 8.22], [-6.36, -1.82, 9.78], [-1.59, 2.75, 12.81], [-1.59, 4.59, 14.36], [-1.59, 2.75, 15.92], [-1.59, 4.59, 19.01], [-6.36, -1.83, 20.57], [-1.59, 4.59, 22.12], [-6.35, -1.83, 25.15], [-6.35, 0.0, 26.71], [-6.35, -1.83, 28.25], [-1.59, 6.43, 6.67], [-0.0, 0.01, 8.22], [-1.59, 6.43, 9.78], [-3.18, 5.5, 12.81], [-1.59, -0.92, 14.36], [-3.18, 5.5, 15.92], [-1.59, -0.92, 19.01], [-1.59, 6.42, 20.57], [-1.59, -0.92, 22.12], [-1.59, 6.42, 25.15], [-1.59, 8.24, 26.71], [-1.59, 6.42, 28.26], [-4.74, 3.76, 53.81], [-3.96, 6.03, 51.78], [-3.15, 1.94, 51.83], [-5.55, 1.44, 50.28], [-2.36, 4.22, 50.21], [-4.76, 3.72, 48.67], [-1.57, 6.52, 48.67], [-3.16, 1.91, 46.42], [-3.96, 6.04, 46.42], [-2.37, 4.21, 44.12], [-5.54, 1.46, 44.12], [-1.57, 6.5, 42.6], [-4.75, 3.75, 42.6], [-3.16, 1.91, 41.07], [-3.96, 6.04, 41.07], [-5.54, 1.46, 38.78], [-2.37, 4.21, 38.78], [-4.74, 3.77, 36.6], [-3.97, -0.4, 36.59], [-3.95, 6.06, 34.94], [-3.16, 1.9, 35.03], [-5.53, 1.48, 33.52], [-2.38, 4.17, 33.46], [-4.76, 3.72, 31.32], [-0.77, 2.39, 53.81], [-6.35, -0.85, 51.78], [-7.13, 3.31, 51.83], [-1.58, 0.06, 50.28], [-4.75, -2.66, 50.21], [-0.79, 2.35, 48.67], [-3.95, -0.36, 48.67], [-7.13, 3.29, 46.42], [-6.34, -0.84, 46.42], [-4.75, -2.67, 44.12], [-1.57, 0.08, 44.12], [-3.96, -0.38, 42.6], [-0.78, 2.37, 42.6], [-7.13, 3.29, 41.07], [-6.34, -0.84, 41.07], [-1.57, 0.08, 38.78], [-4.75, -2.67, 38.78], [-0.77, 2.4, 36.6], [-1.58, 6.48, 36.59], [-6.33, -0.82, 34.94], [-7.14, 3.28, 35.03], [-1.56, 0.11, 33.52], [-4.76, -2.71, 33.46], [-0.79, 2.34, 31.31]], "relaxed_positions_A": [[-3.18, -1.83, 6.67], [-3.18, 0.01, 8.22], [-3.18, -1.82, 9.78], [-4.77, -2.75, 12.81], [-4.77, -0.92, 14.36], [-4.77, -2.75, 15.92], [-4.77, -0.92, 19.01], [-3.18, -1.83, 20.57], [-4.77, -0.92, 22.12], [-3.17, -1.84, 25.19], [-3.18, -0.0, 26.75], [-3.18, -1.84, 28.3], [-4.77, 0.93, 6.67], [-4.77, 2.76, 8.22], [-4.77, 0.93, 9.78], [-6.36, 0.0, 12.81], [-6.36, 1.83, 14.36], [-6.36, 0.0, 15.92], [-6.36, 1.83, 19.01], [-4.77, 0.92, 20.57], [-6.36, 1.83, 22.12], [-4.76, 0.92, 25.19], [-4.76, 2.75, 26.75], [-4.77, 0.91, 28.3], [-1.59, 0.93, 6.67], [-1.59, 2.76, 8.22], [-1.59, 0.93, 9.78], [-3.18, 0.0, 12.81], [-3.18, 1.83, 14.36], [-3.18, 0.0, 15.92], [-3.18, 1.83, 19.01], [-1.59, 0.92, 20.57], [-3.18, 1.83, 22.12], [-1.59, 0.91, 25.19], [-1.58, 2.75, 26.74], [-1.59, 0.91, 28.29], [-3.18, 3.68, 6.67], [-3.18, 5.51, 8.22], [-3.18, 3.68, 9.78], [-4.77, 2.75, 12.81], [-4.77, 4.59, 14.36], [-4.77, 2.75, 15.92], [-4.77, 4.59, 19.01], [-3.18, 3.67, 20.57], [-4.77, 4.59, 22.12], [-3.18, 3.67, 25.19], [-3.17, 5.51, 26.74], [-3.17, 3.67, 28.29], [-6.36, 3.68, 6.67], [-4.77, -2.74, 8.22], [-6.36, 3.68, 9.78], [0.0, 0.0, 12.81], [-6.36, -3.67, 14.36], [-7.94, 2.75, 15.92], [-6.36, -3.67, 19.01], [-6.36, 3.67, 20.57], [-6.36, -3.67, 22.12], [-6.35, 3.66, 25.19], [-4.76, -2.75, 26.74], [-6.36, 3.67, 28.29], [-6.36, -1.83, 6.67], [-6.36, 0.01, 8.22], [-6.36, -1.82, 9.78], [-1.59, 2.75, 12.81], [-1.59, 4.59, 14.36], [-1.59, 2.75, 15.92], [-1.59, 4.59, 19.01], [-6.36, -1.83, 20.57], [-1.59, 4.59, 22.12], [-6.35, -1.83, 25.19], [-6.35, 0.0, 26.74], [-6.35, -1.83, 28.29], [-1.59, 6.43, 6.67], [-0.0, 0.01, 8.22], [-1.59, 6.43, 9.78], [-3.18, 5.5, 12.81], [-1.59, -0.92, 14.36], [-3.18, 5.5, 15.92], [-1.59, -0.92, 19.01], [-1.59, 6.42, 20.57], [-1.59, -0.92, 22.12], [-1.59, 6.42, 25.19], [-1.59, 8.25, 26.74], [-1.59, 6.42, 28.3], [-4.74, 3.76, 53.82], [-3.96, 6.02, 51.79], [-3.16, 1.93, 51.83], [-5.55, 1.43, 50.28], [-2.36, 4.22, 50.22], [-4.76, 3.72, 48.68], [-1.57, 6.52, 48.68], [-3.16, 1.91, 46.42], [-3.96, 6.04, 46.42], [-2.37, 4.2, 44.13], [-5.55, 1.45, 44.13], [-1.57, 6.5, 42.6], [-4.75, 3.75, 42.6], [-3.16, 1.91, 41.08], [-3.96, 6.04, 41.08], [-5.55, 1.45, 38.79], [-2.37, 4.2, 38.79], [-4.74, 3.77, 36.52], [-3.97, -0.41, 36.5], [-3.95, 6.06, 34.93], [-3.17, 1.89, 35.01], [-5.54, 1.48, 33.5], [-2.38, 4.17, 33.46], [-4.77, 3.71, 31.4], [-0.77, 2.38, 53.82], [-6.35, -0.86, 51.79], [-7.13, 3.31, 51.83], [-1.58, 0.06, 50.28], [-4.75, -2.66, 50.22], [-0.79, 2.34, 48.68], [-3.95, -0.36, 48.68], [-7.14, 3.29, 46.42], [-6.34, -0.84, 46.42], [-4.75, -2.68, 44.13], [-1.57, 0.08, 44.13], [-3.96, -0.38, 42.6], [-0.78, 2.37, 42.6], [-7.14, 3.29, 41.08], [-6.34, -0.84, 41.08], [-1.57, 0.08, 38.79], [-4.75, -2.68, 38.79], [-0.77, 2.39, 36.52], [-1.58, 6.47, 36.5], [-6.33, -0.82, 34.93], [-7.14, 3.27, 35.0], [-1.57, 0.1, 33.5], [-4.76, -2.71, 33.45], [-0.8, 2.34, 31.39]], "largest_force_eV_per_A": 0.015}, "notes_on_the_results": {"warnings": ["RbNdS₂'s bare levels, and so the dipole, are those of its partly filled plane, and may be far from a real surface's. So may the line-up, where the crystals hardly bond.", "The joined cell has next to no gap in r²SCAN, so the offsets depend on how the states there are filled."]}, "run_times": ["structure search with the learned potential PET-MAD and D3 (132 atoms): 171 s on 16 vCPUs (AMD EPYC).", "r²SCAN+rVV10 potentials and edges of a bulk crystal in our DFT code, 2 runs (3 to 4 atoms): 6 to 9 s each on 16 vCPUs (AMD EPYC).", "HSE06 band edges of a bulk crystal in our DFT code (3 atoms): 17 s on 16 vCPUs (AMD EPYC).", "HSE06 band edges of a bulk crystal in our DFT code (4 atoms): 14 s on 16 vCPUs (AMD EPYC).", "r²SCAN+rVV10 relaxation of a slab in our DFT code, 3 runs (48 to 132 atoms): 25 to 384 s each on 16 vCPUs (AMD EPYC, Intel Xeon).", "r²SCAN+rVV10 single point of a slab in our DFT code, 3 runs (48 to 132 atoms): 47 to 528 s each on 16 vCPUs (AMD EPYC, Intel Xeon)."]}